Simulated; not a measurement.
{"material": "amorphous Si₅₄Y₃₇Ti₉ oxynitride with 17% N", "family": "silicate, aluminate and oxynitride glasses", "design": {"Al": 0, "Mg": 0, "Sr": 0, "La": 0, "Y": 37, "Sc": 0, "Ta": 0, "Ti": 9, "nitrogen": 17}, "nominal_atomic_percent": {"Si": 20.2, "Y": 13.84, "Ti": 3.37, "O": 51.95, "N": 10.64}, "method": "One small cell of this glass, which a learned potential quenched from the melt. r²SCAN in the DFT code relaxed the atoms without spin, in a cell whose volume the potential had set, and HSE06 was run on the result. A gap lies between a cell's highest filled and lowest empty levels at Γ, so tail and defect states count. The formation energy is from the elements' crystals and O₂ and N₂ molecules, with no correction. The quench is many orders of magnitude faster than any real melt's, and the glass has no hydrogen or pores, so a deposited film may be denser or lighter. This composition may crystallise, unmix or lose nitrogen when it is really melted.", "check_against_measurements": "None of these values has been checked against measurements.", "atoms_in_the_cell": {"N": 9, "O": 41, "Si": 16, "Ti": 3, "Y": 11}, "shows_crystalline_order": false, "formation_energy_ev_per_atom": -2.913, "r2scan_gap_ev": 2.959, "hse06_gap_ev": 4.076, "relaxation": {"converged": true, "steps": 13, "energy_change_ev": -0.254, "largest_force_left_ev_per_angstrom": 0.036}, "structure_from_the_learned_potential": {"cubic_cell_side_angstrom": 10.169, "positions_angstrom": {"N": [[8.388, 0.02, 4.489], [9.643, 7.901, 5.707], [5.129, 3.313, 4.947], [4.868, 9.606, 1.055], [7.58, 3.99, 3.352], [7.316, 9.338, 9.673], [9.745, 2.711, 4.779], [10.088, 4.253, 2.445], [4.61, 5.702, 6.506]], "O": [[1.369, 6.73, 3.989], [9.468, 2.673, 7.498], [1.593, 9.461, 3.179], [4.368, 3.076, 7.455], [4.183, 7.885, 4.893], [3.834, 2.507, 0.035], [7.273, 2.072, 6.662], [5.486, 5.562, 3.441], [4.423, 4.93, 9.356], [2.455, 1.064, 7.802], [7.668, 5.216, 0.629], [0.936, 6.332, 7.35], [1.753, 8.772, 7.097], [7.065, 7.691, 5.047], [9.604, 0.576, 9.356], [1.321, 6.074, 0.394], [3.188, 0.358, 5.428], [2.207, 4.069, 8.508], [7.682, 4.65, 7.63], [5.288, 0.052, 7.976], [2.807, 4.159, 1.887], [9.577, 8.292, 8.358], [5.651, 7.015, 0.694], [6.029, 7.697, 7.805], [5.306, 3.234, 2.179], [0.599, 0.622, 5.867], [7.351, 2.68, 9.338], [2.637, 4.241, 5.558], [0.347, 2.979, 0.005], [7.078, 0.927, 1.874], [7.04, 8.832, 2.386], [9.555, 8.589, 0.793], [5.747, 0.299, 4.134], [1.711, 0.584, 0.496], [9.714, 1.399, 1.766], [3.442, 7.554, 2.181], [7.648, 9.495, 6.92], [3.358, 8.076, 9.748], [9.213, 7.116, 3.11], [3.132, 1.663, 2.624], [9.594, 5.251, 4.991]], "Si": [[3.694, 3.555, 8.902], [6.549, 9.721, 1.014], [9.068, 9.221, 9.601], [2.013, 0.173, 6.554], [0.324, 1.352, 0.32], [9.182, 4.035, 3.875], [5.909, 3.954, 3.6], [7.885, 3.064, 7.875], [0.376, 7.853, 7.141], [8.193, 8.789, 5.508], [6.553, 9.227, 8.14], [3.78, 2.846, 1.739], [7.144, 0.064, 3.344], [9.993, 6.767, 4.468], [4.202, 4.117, 6.09], [4.369, 7.964, 0.881]], "Ti": [[5.446, 7.214, 5.984], [1.056, 4.392, 1.088], [9.047, 1.487, 5.886]], "Y": [[8.108, 3.113, 1.181], [6.458, 5.71, 9.1], [5.223, 1.316, 6.073], [3.364, 5.978, 3.949], [0.941, 1.254, 3.44], [3.451, 0.201, 9.49], [0.723, 4.144, 6.691], [7.24, 6.473, 2.324], [0.971, 7.817, 1.937], [2.652, 6.291, 8.741], [3.749, 9.613, 3.394]]}}, "structure_relaxed_by_dft": {"cubic_cell_side_angstrom": 10.169, "positions_angstrom": {"N": [[8.339, 0.016, 4.552], [9.614, 7.915, 5.747], [5.068, 3.242, 4.856], [4.896, 9.591, 1.054], [7.566, 3.987, 3.335], [7.304, 9.279, 9.668], [9.702, 2.734, 4.802], [10.115, 4.247, 2.507], [4.527, 5.66, 6.227]], "O": [[1.365, 6.766, 4.083], [9.452, 2.66, 7.527], [1.608, 9.535, 3.192], [4.35, 3.084, 7.401], [4.265, 7.946, 4.846], [3.822, 2.514, 10.135], [7.282, 2.091, 6.655], [5.448, 5.517, 3.368], [4.401, 4.951, 9.274], [2.496, 1.058, 7.779], [7.778, 5.222, 0.677], [0.915, 6.375, 7.395], [1.803, 8.784, 7.025], [7.05, 7.647, 5.044], [9.449, 0.676, 9.552], [1.295, 6.082, 0.487], [3.158, 0.436, 5.355], [2.173, 4.077, 8.491], [7.747, 4.711, 7.511], [5.254, 10.137, 7.953], [2.845, 4.145, 1.876], [9.697, 8.455, 8.384], [5.663, 6.963, 0.71], [5.989, 7.591, 7.833], [5.353, 3.207, 2.098], [0.599, 0.648, 5.915], [7.255, 2.935, 9.298], [2.536, 4.091, 5.539], [0.383, 2.952, 0.091], [7.169, 0.883, 1.844], [7.033, 8.8, 2.403], [9.521, 8.591, 0.819], [5.751, 0.35, 4.068], [1.675, 0.447, 0.412], [9.859, 1.413, 1.922], [3.437, 7.585, 2.173], [7.593, 9.434, 6.946], [3.404, 8.061, 9.745], [9.216, 7.136, 3.146], [3.182, 1.637, 2.524], [9.552, 5.272, 5.016]], "Si": [[3.673, 3.573, 8.839], [6.573, 9.68, 1.019], [9.058, 9.266, 9.648], [2.042, 0.196, 6.526], [0.35, 1.325, 0.436], [9.145, 4.062, 3.896], [5.88, 3.931, 3.548], [7.877, 3.132, 7.82], [0.403, 7.908, 7.138], [8.142, 8.765, 5.524], [6.5, 9.131, 8.151], [3.816, 2.845, 1.678], [7.169, 0.043, 3.34], [9.981, 6.787, 4.507], [4.121, 4.032, 5.991], [4.401, 7.944, 0.879]], "Ti": [[5.435, 7.181, 5.979], [1.079, 4.366, 1.153], [9.059, 1.499, 5.904]], "Y": [[8.154, 3.092, 1.17], [6.543, 5.564, 9.157], [5.274, 1.275, 6.029], [3.38, 6.05, 3.979], [1.104, 1.359, 3.573], [3.459, 0.19, 9.476], [0.659, 4.182, 6.721], [7.236, 6.456, 2.349], [0.942, 7.88, 1.987], [2.553, 6.282, 8.876], [3.77, 9.632, 3.338]]}}, "run_times": ["a learned potential's quench at 7 K/ps in LAMMPS, 4 melts to a run, 4 runs (398 to 401 atoms): 4,079 to 4,093 s each on 4 vCPUs (AMD EPYC).", "a learned potential's quench of 6 small cells in LAMMPS (80 atoms): 233 s on 4 vCPUs (AMD EPYC).", "r²SCAN relaxation, 6 runs (80 to 83 atoms): 23 to 66 s each on 16 vCPUs (AMD EPYC, Intel Xeon).", "r²SCAN single point, 6 runs (80 to 83 atoms): 5 to 14 s each on 16 vCPUs (AMD EPYC, Intel Xeon).", "HSE06 single point, 6 runs (80 to 83 atoms): 12 to 26 s each on 16 vCPUs (AMD EPYC, Intel Xeon)."]}